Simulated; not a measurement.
{"material": "P-3m1 MgAl₂C₂(0001) on C2/m SrBi₂O₄(100)", "family": "junctions of semiconductors and insulators", "design": {"substrate": "SrBi2O4", "film": "MgAl2C2", "fit": 1}, "method": "One abrupt interface between two stoichiometric slabs in vacuum, at 0 K, with the film strained to the substrate. Indices are on the axes of each space group's standard setting. Each crystal was relaxed beforehand in r²SCAN+rVV10 in VASP. The learned potential PET-MAD ranked its faces and endings, and with D3 chose the arrangement, and but for magnetic metals and some other magnets set the film's thinning and inner displacements and each slab's far face, which DFT holds as they are. r²SCAN+rVV10 in our DFT code (PAW, 480 eV, dipole correction) relaxed up to 6 Å on each side of the interface, and the same atoms of each slab alone, for up to three pairs of endings. The values are those of the pair with the highest work of separation less the cost of its two cuts, which is the potential's less what the bare slabs gain in DFT. Band edges are those of the unstrained bulk crystals in HSE06, plus any spin–orbit shift from r²SCAN in VASP, lined up by the atoms' potentials in each slab's middle, and followed to the interface along any field there.", "check_against_measurements": {"summary": "The valence offsets were compared with published measurements on 103 pairs, whatever face was measured, and the conduction offsets on 40, many of them derived from measured gaps. They were 0.91 and 0.93 eV off (root mean square). Half of the valence offsets were within 0.38 eV, but 19 missed by over 1 eV, and the worst by 3.9 eV. Sorted afterwards, those with a face that is said to be made neutral by a partly filled plane, or with a warning of a field, did no better than predicting no change, and those with a gap of over 6 eV were about 1.2 eV off. The work and the dipole are unchecked. About a fifth of the library was added after this comparison: most of its magnets, ordered alloys and semimetals, every crystal of over 24 atoms, and those with Pr, Nd or a noble gas.", "properties": {"valence offset": {"bar": "missed, with a mean error in a change of 0.92 eV, against a bar of 0.35 and 1.76 for predicting no change", "least_change_taken_as_resolved": "0.95 eV"}, "conduction offset": {"bar": "missed, with a mean error in a change of 0.70 eV, against a bar of 0.35 and 1.42 for predicting no change", "least_change_taken_as_resolved": "0.95 eV"}}}, "known_limit": "Our DFT code often warns that a k-mesh, which is shifted off Γ, lacks the crystal's symmetry. For 107 bulk crystals with that warning, the HSE06 gaps were within 0.1 eV of VASP's. Its effect on the slabs is untested.", "warnings": ["Nothing tests how far the two crystals would react in time, or whether this interface could be grown. Other faces, endings or oxygen contents can give very different values."], "substrate": {"formula": "SrBi2O4", "space_group": "C2/m", "lattice_lengths_A": [19.207, 4.337, 6.036], "face": "(100)", "cells_in_the_ending": 1, "outer_planes_before_relaxing": "BiO₂, Bi at 0.4 Å, O at 1.9 Å, O at 2.5 Å", "on_the_relaxed_bare_face": "each element's outermost atom lies at a depth of 0.0 Å for Bi, 0.3 Å for O and 3.1 Å for Sr", "hse06_gap_eV": 3.53, "r2scan_rvv10_gap_without_spin_orbit_coupling_eV": 2.99, "spin_orbit_coupling_included": true, "bare_ionisation_energy_eV": 5.39, "bare_electron_affinity_eV": 1.86}, "film": {"formula": "MgAl2C2", "space_group": "P-3m1", "lattice_lengths_A": [3.366, 3.366, 5.76], "face": "(0001)", "cells_in_the_ending": 1, "outer_planes_before_relaxing": "Al, C at 0.5 Å, Mg at 2.0 Å", "on_the_relaxed_bare_face": "each element's outermost atom lies at a depth of 0.0 Å for Al, 0.4 Å for C and 2.0 Å for Mg", "note": "The lattice lengths are the unstrained crystal's, and the bare levels the strained film's.", "hse06_gap_eV": 2.53, "r2scan_rvv10_gap_without_spin_orbit_coupling_eV": 2.13, "spin_orbit_coupling_included": false, "bare_ionisation_energy_eV": 4.26, "bare_electron_affinity_eV": 1.73}, "fit": "8 cells of MgAl₂C₂(0001) on 3 of SrBi₂O₄(100), with [1-100] along [001], in 78.5 Å² and 244 atoms; the film is strained by +3.5% and −3.4% in the plane and +0.2% along its normal", "values": {"valence_offset_eV": 2.85, "conduction_offset_eV": 1.85, "work_of_separation_J_per_m2": 0.48, "shortest_distance_across_A": 1.9, "interface_dipole_eV": 1.72, "alignment": "staggered (type II), with the lower conduction edge in SrBi₂O₄ and the higher valence edge in MgAl₂C₂"}, "standard_errors": {}, "definitions": {"valence_offset_eV": "The film's valence edge less the substrate's.", "conduction_offset_eV": "The film's conduction edge less the substrate's.", "work_of_separation_J_per_m2": "The energy to part the interface into two relaxed slabs, with the film still strained.", "shortest_distance_across_A": "The shortest distance between an atom of the substrate and one of the film.", "interface_dipole_eV": "How far joining raises the film's levels against the substrate's, from where a common vacuum level puts them."}, "search": ["the learned potential PET-MAD, with D3's dispersion, relaxed 32 placings, and has a work of separation of 0.74 J/m² for this one", "SrBi₂O₄ ends, before relaxing and in one cell of its face, in BiO₂, Bi at 0.4 Å, O at 1.9 Å, O at 2.5 Å", "MgAl₂C₂ ends, before relaxing and in one cell of its face, in Al, C at 0.5 Å, Mg at 2.0 Å"], "other_endings": [], "bonding": "shortest distance across 1.90 Å (Al–O, the film's atom first); contacts within 1.17 times their covalent radii and 0.7 Å of both atoms' shortest: Al–O 5.1 per nm² at 1.90–1.91 Å, Al–Bi 1.3 per nm² at 3.13 Å", "structure": {"cell_A": [[0.0, 6.036, 0.0], [-13.012, 0.0, 0.0], [0.0, 0.0, 53.76]], "symbols": "Bi O O Bi O O Sr Sr O O Bi O O Bi Bi O O Bi O O Sr Sr O O Bi O O Bi Bi O O Bi O O Sr Sr O O Bi O O Bi Bi O O Bi O O Sr Sr O O Bi O O Bi Bi O O Bi O O Sr Sr O O Bi O O Bi Bi O O Bi O O Sr Sr O O Bi O O Bi Al C Mg C Al Al C Mg C Al Al C Mg C Al Al C Mg C Al Al C Mg C Al Al C Mg C Al Al C Mg C Al Al C Mg C Al Al C Mg C Al Al C Mg C Al Al C Mg C Al Al C Mg C Al Al C Mg C Al Al C Mg C Al Al C Mg C Al Al C Mg C Al Al C Mg C Al Al C Mg C Al Al C Mg C Al Al C Mg C Al Al C Mg C Al Al C Mg C Al Al C Mg C Al Al C Mg C Al Al C Mg C Al Al C Mg C Al Al C Mg C Al Al C Mg C Al Al C Mg C Al Al C Mg C Al Al C Mg C Al Al C Mg C Al", "substrate_atoms": 84, "positions_from_the_learned_potential_A": [[-6.51, 3.1, 6.77], [-8.67, 3.73, 7.06], [-6.5, 5.21, 7.11], [-8.68, 5.89, 7.19], [-6.5, 2.38, 8.66], [-4.34, 5.84, 9.21], [-8.67, 3.43, 9.83], [-6.5, 0.56, 10.35], [-6.51, 4.19, 10.98], [-8.67, 1.6, 11.52], [-6.51, 4.11, 12.99], [-8.67, 4.8, 13.14], [-6.51, 0.24, 13.14], [-4.34, 0.89, 13.43], [-8.67, 3.79, 16.32], [-6.51, 4.43, 16.6], [-8.67, 5.92, 16.61], [-6.51, 0.56, 16.76], [-4.34, 3.08, 18.23], [-6.5, 0.41, 18.79], [-6.5, 4.07, 19.35], [-8.71, 1.16, 19.76], [-8.94, 4.95, 20.7], [-6.55, 2.28, 21.21], [-4.6, 4.34, 22.53], [-6.51, 5.23, 22.05], [-8.49, 0.18, 23.6], [-6.51, 1.26, 23.06], [-2.17, 3.1, 6.77], [-4.33, 3.73, 7.06], [-2.17, 5.21, 7.11], [-4.34, 5.89, 7.19], [-2.17, 2.38, 8.66], [-13.01, 5.84, 9.21], [-4.34, 3.43, 9.83], [-2.17, 0.56, 10.35], [-2.17, 4.19, 10.98], [-4.34, 1.6, 11.52], [-2.17, 4.11, 12.99], [-4.34, 4.8, 13.14], [-2.17, 0.24, 13.14], [-0.0, 0.89, 13.43], [-4.34, 3.79, 16.32], [-2.17, 4.43, 16.6], [-4.34, 5.92, 16.61], [-2.17, 0.56, 16.76], [-0.0, 3.08, 18.23], [-2.13, 0.43, 18.78], [-2.14, 4.06, 19.34], [-4.3, 1.15, 19.75], [-4.08, 4.94, 20.69], [-2.42, 2.18, 21.02], [-13.01, 4.55, 22.79], [-1.63, 5.75, 23.59], [-4.51, 0.18, 23.59], [-2.08, 1.77, 23.02], [-10.84, 3.1, 6.77], [-13.01, 3.73, 7.06], [-10.84, 5.21, 7.11], [-0.0, 5.89, 7.19], [-10.84, 2.38, 8.66], [-8.67, 5.84, 9.21], [-13.01, 3.43, 9.83], [-10.84, 0.56, 10.35], [-10.84, 4.19, 10.98], [-13.01, 1.6, 11.52], [-10.84, 4.11, 12.99], [-13.01, 4.8, 13.14], [-10.84, 0.24, 13.14], [-8.67, 0.89, 13.43], [-13.01, 3.79, 16.32], [-10.84, 4.43, 16.6], [-13.01, 5.92, 16.61], [-10.84, 0.56, 16.76], [-8.67, 3.08, 18.23], [-10.88, 0.43, 18.78], [-10.87, 4.07, 19.34], [-13.01, 1.22, 19.9], [-13.01, 4.96, 20.79], [-10.59, 2.19, 21.02], [-8.41, 4.33, 22.53], [-11.37, 5.74, 23.59], [-13.01, 1.85, 22.47], [-10.92, 1.76, 23.02], [-6.5, 5.45, 46.99], [-4.88, 0.45, 46.57], [-4.88, 4.34, 44.97], [-6.5, 5.19, 43.4], [-4.88, 0.2, 42.95], [-6.5, 5.18, 41.22], [-4.88, 0.19, 40.75], [-4.88, 4.18, 39.19], [-6.5, 5.15, 37.63], [-4.88, 0.17, 37.17], [-6.5, 5.18, 35.45], [-4.88, 0.19, 34.98], [-4.88, 4.18, 33.42], [-6.5, 5.15, 31.86], [-4.88, 0.17, 31.4], [-6.5, 5.15, 29.67], [-4.87, 0.15, 29.21], [-4.88, 4.13, 27.64], [-6.5, 4.99, 25.96], [-4.78, 5.97, 25.44], [-9.76, 5.45, 46.99], [-8.13, 0.45, 46.57], [-8.13, 4.34, 44.97], [-9.76, 5.19, 43.4], [-8.13, 0.2, 42.95], [-9.76, 5.18, 41.22], [-8.13, 0.19, 40.75], [-8.13, 4.18, 39.19], [-9.76, 5.15, 37.63], [-8.13, 0.17, 37.17], [-9.76, 5.18, 35.45], [-8.13, 0.19, 34.98], [-8.13, 4.18, 33.42], [-9.76, 5.15, 31.86], [-8.13, 0.17, 31.4], [-9.75, 5.14, 29.69], [-8.13, 0.15, 29.21], [-8.13, 4.13, 27.64], [-9.75, 4.91, 26.19], [-8.22, 5.97, 25.44], [-8.13, 2.43, 46.99], [-6.5, 3.47, 46.57], [-6.5, 1.32, 44.97], [-8.13, 2.17, 43.4], [-6.5, 3.22, 42.95], [-8.13, 2.16, 41.22], [-6.5, 3.21, 40.75], [-6.5, 1.16, 39.19], [-8.13, 2.14, 37.63], [-6.5, 3.18, 37.17], [-8.13, 2.16, 35.45], [-6.5, 3.21, 34.98], [-6.5, 1.16, 33.42], [-8.13, 2.14, 31.86], [-6.5, 3.18, 31.4], [-8.13, 2.13, 29.61], [-6.5, 3.2, 29.22], [-6.5, 0.92, 27.49], [-8.12, 1.91, 26.07], [-6.5, 3.0, 25.7], [-13.01, 5.45, 46.99], [-11.38, 0.45, 46.57], [-11.38, 4.34, 44.97], [-13.01, 5.19, 43.4], [-11.38, 0.2, 42.95], [-13.01, 5.18, 41.22], [-11.38, 0.19, 40.75], [-11.38, 4.18, 39.19], [-13.01, 5.15, 37.63], [-11.38, 0.17, 37.17], [-13.01, 5.18, 35.45], [-11.38, 0.19, 34.98], [-11.38, 4.18, 33.42], [-13.01, 5.15, 31.86], [-11.38, 0.17, 31.4], [-13.01, 5.14, 29.7], [-11.39, 0.14, 29.23], [-11.39, 4.12, 27.7], [-13.01, 4.85, 26.15], [-11.37, 5.8, 25.46], [-11.38, 2.43, 46.99], [-9.76, 3.47, 46.57], [-9.76, 1.32, 44.97], [-11.38, 2.17, 43.4], [-9.76, 3.22, 42.95], [-11.38, 2.16, 41.22], [-9.76, 3.21, 40.75], [-9.76, 1.16, 39.19], [-11.38, 2.14, 37.63], [-9.76, 3.18, 37.17], [-11.38, 2.16, 35.45], [-9.76, 3.21, 34.98], [-9.76, 1.16, 33.42], [-11.38, 2.14, 31.86], [-9.76, 3.18, 31.4], [-11.39, 2.12, 29.63], [-9.76, 3.18, 29.25], [-9.77, 0.86, 27.57], [-11.38, 1.81, 26.04], [-9.76, 2.95, 25.8], [-3.25, 5.45, 46.99], [-1.63, 0.45, 46.57], [-1.62, 4.34, 44.97], [-3.25, 5.19, 43.4], [-1.62, 0.2, 42.95], [-3.25, 5.18, 41.22], [-1.62, 0.19, 40.75], [-1.62, 4.18, 39.19], [-3.25, 5.15, 37.63], [-1.62, 0.17, 37.17], [-3.25, 5.18, 35.45], [-1.62, 0.19, 34.98], [-1.62, 4.18, 33.42], [-3.25, 5.15, 31.86], [-1.62, 0.17, 31.4], [-3.25, 5.14, 29.69], [-1.62, 0.14, 29.23], [-1.61, 4.12, 27.7], [-3.25, 4.91, 26.19], [-1.63, 5.8, 25.46], [-1.63, 2.43, 46.99], [-13.01, 3.47, 46.57], [-13.01, 1.32, 44.97], [-1.62, 2.17, 43.4], [-13.01, 3.22, 42.95], [-1.62, 2.16, 41.22], [-13.01, 3.21, 40.75], [-13.01, 1.16, 39.19], [-1.62, 2.14, 37.63], [-13.01, 3.18, 37.17], [-1.62, 2.16, 35.45], [-13.01, 3.21, 34.98], [-13.01, 1.16, 33.42], [-1.62, 2.14, 31.86], [-13.01, 3.18, 31.4], [-1.62, 2.12, 29.63], [-13.01, 3.19, 29.25], [-13.01, 0.83, 27.55], [-1.62, 1.81, 26.05], [-13.0, 2.88, 25.79], [-4.88, 2.43, 46.99], [-3.25, 3.47, 46.57], [-3.25, 1.32, 44.97], [-4.88, 2.17, 43.4], [-3.25, 3.22, 42.95], [-4.88, 2.16, 41.22], [-3.25, 3.21, 40.75], [-3.25, 1.16, 39.19], [-4.88, 2.14, 37.63], [-3.25, 3.18, 37.17], [-4.88, 2.16, 35.45], [-3.25, 3.21, 34.98], [-3.25, 1.16, 33.42], [-4.88, 2.14, 31.86], [-3.25, 3.18, 31.4], [-4.88, 2.13, 29.61], [-3.24, 3.18, 29.25], [-3.23, 0.86, 27.57], [-4.88, 1.91, 26.08], [-3.24, 2.95, 25.8]], "relaxed_positions_A": [[-6.51, 3.1, 6.77], [-8.67, 3.73, 7.06], [-6.5, 5.21, 7.11], [-8.68, 5.89, 7.19], [-6.5, 2.38, 8.66], [-4.34, 5.84, 9.21], [-8.67, 3.43, 9.83], [-6.5, 0.56, 10.35], [-6.51, 4.19, 10.98], [-8.67, 1.6, 11.52], [-6.51, 4.11, 12.99], [-8.67, 4.8, 13.14], [-6.51, 0.24, 13.14], [-4.34, 0.89, 13.43], [-8.67, 3.79, 16.32], [-6.51, 4.43, 16.6], [-8.67, 5.92, 16.61], [-6.51, 0.56, 16.76], [-4.34, 3.08, 18.23], [-6.5, 0.46, 18.77], [-6.51, 4.12, 19.44], [-8.72, 1.2, 19.85], [-8.89, 4.95, 20.66], [-6.54, 2.29, 21.23], [-4.58, 4.35, 22.54], [-6.5, 5.2, 22.05], [-8.51, 0.19, 23.56], [-6.51, 1.24, 23.1], [-2.17, 3.1, 6.77], [-4.33, 3.73, 7.06], [-2.17, 5.21, 7.11], [-4.34, 5.89, 7.19], [-2.17, 2.38, 8.66], [-13.01, 5.84, 9.21], [-4.34, 3.43, 9.83], [-2.17, 0.56, 10.35], [-2.17, 4.19, 10.98], [-4.34, 1.6, 11.52], [-2.17, 4.11, 12.99], [-4.34, 4.8, 13.14], [-2.17, 0.24, 13.14], [0.0, 0.89, 13.43], [-4.34, 3.79, 16.32], [-2.17, 4.43, 16.6], [-4.34, 5.92, 16.61], [-2.17, 0.56, 16.76], [0.0, 3.08, 18.23], [-2.15, 0.46, 18.75], [-2.12, 4.09, 19.4], [-4.29, 1.2, 19.84], [-4.11, 4.95, 20.66], [-2.34, 2.22, 21.01], [-13.01, 4.5, 22.75], [-1.69, 5.65, 23.53], [-4.49, 0.19, 23.56], [-2.09, 1.71, 23.07], [-10.84, 3.1, 6.77], [-13.01, 3.73, 7.06], [-10.84, 5.21, 7.11], [-0.0, 5.89, 7.19], [-10.84, 2.38, 8.66], [-8.67, 5.84, 9.21], [-13.01, 3.43, 9.83], [-10.84, 0.56, 10.35], [-10.84, 4.19, 10.98], [-13.01, 1.6, 11.52], [-10.84, 4.11, 12.99], [-13.01, 4.8, 13.14], [-10.84, 0.24, 13.14], [-8.67, 0.89, 13.43], [-13.01, 3.79, 16.32], [-10.84, 4.43, 16.6], [-13.01, 5.92, 16.61], [-10.84, 0.56, 16.76], [-8.67, 3.08, 18.23], [-10.87, 0.46, 18.75], [-10.89, 4.09, 19.4], [-13.01, 1.26, 20.0], [-13.01, 4.96, 20.74], [-10.67, 2.23, 21.01], [-8.43, 4.34, 22.53], [-11.31, 5.65, 23.52], [-13.01, 1.77, 22.54], [-10.92, 1.71, 23.06], [-6.5, 5.44, 46.97], [-4.88, 0.44, 46.54], [-4.88, 4.33, 44.94], [-6.5, 5.18, 43.37], [-4.87, 0.19, 42.92], [-6.5, 5.17, 41.19], [-4.87, 0.18, 40.73], [-4.88, 4.17, 39.17], [-6.5, 5.14, 37.61], [-4.87, 0.16, 37.14], [-6.5, 5.17, 35.42], [-4.87, 0.18, 34.96], [-4.88, 4.17, 33.4], [-6.5, 5.14, 31.84], [-4.87, 0.16, 31.37], [-6.5, 5.14, 29.66], [-4.87, 0.14, 29.17], [-4.86, 4.11, 27.65], [-6.5, 4.96, 25.87], [-4.78, 5.94, 25.42], [-9.76, 5.44, 46.97], [-8.13, 0.44, 46.54], [-8.13, 4.33, 44.94], [-9.76, 5.18, 43.37], [-8.13, 0.19, 42.92], [-9.75, 5.17, 41.19], [-8.13, 0.18, 40.73], [-8.13, 4.17, 39.17], [-9.75, 5.14, 37.61], [-8.13, 0.16, 37.14], [-9.75, 5.17, 35.42], [-8.13, 0.18, 34.96], [-8.13, 4.17, 33.4], [-9.75, 5.14, 31.84], [-8.13, 0.16, 31.37], [-9.75, 5.13, 29.67], [-8.13, 0.14, 29.17], [-8.14, 4.12, 27.65], [-9.75, 4.86, 26.16], [-8.22, 5.94, 25.42], [-8.13, 2.42, 46.97], [-6.5, 3.45, 46.54], [-6.5, 1.31, 44.94], [-8.13, 2.16, 43.37], [-6.5, 3.21, 42.92], [-8.13, 2.15, 41.19], [-6.5, 3.2, 40.73], [-6.5, 1.15, 39.17], [-8.13, 2.13, 37.61], [-6.5, 3.17, 37.14], [-8.13, 2.15, 35.42], [-6.5, 3.2, 34.96], [-6.5, 1.15, 33.4], [-8.13, 2.13, 31.84], [-6.5, 3.17, 31.37], [-8.13, 2.12, 29.6], [-6.5, 3.19, 29.18], [-6.5, 0.91, 27.5], [-8.12, 1.88, 26.06], [-6.5, 2.97, 25.7], [-13.01, 5.44, 46.97], [-11.38, 0.44, 46.54], [-11.38, 4.33, 44.94], [-13.01, 5.18, 43.37], [-11.38, 0.19, 42.92], [-13.01, 5.17, 41.19], [-11.38, 0.18, 40.73], [-11.38, 4.17, 39.17], [-13.01, 5.14, 37.61], [-11.38, 0.16, 37.14], [-13.01, 5.17, 35.42], [-11.38, 0.18, 34.96], [-11.38, 4.17, 33.4], [-13.01, 5.14, 31.84], [-11.38, 0.16, 31.37], [-13.01, 5.13, 29.69], [-11.38, 0.13, 29.18], [-11.4, 4.12, 27.69], [-13.01, 4.81, 26.09], [-11.37, 5.74, 25.42], [-11.38, 2.42, 46.97], [-9.76, 3.45, 46.54], [-9.76, 1.31, 44.94], [-11.38, 2.16, 43.37], [-9.75, 3.21, 42.92], [-11.38, 2.15, 41.19], [-9.75, 3.2, 40.73], [-9.75, 1.15, 39.17], [-11.38, 2.13, 37.61], [-9.75, 3.17, 37.14], [-11.38, 2.15, 35.42], [-9.75, 3.2, 34.96], [-9.75, 1.15, 33.4], [-11.38, 2.13, 31.84], [-9.75, 3.17, 31.37], [-11.39, 2.11, 29.61], [-9.76, 3.18, 29.21], [-9.78, 0.84, 27.55], [-11.37, 1.77, 25.93], [-9.75, 2.92, 25.78], [-3.25, 5.44, 46.97], [-1.62, 0.44, 46.54], [-1.62, 4.33, 44.94], [-3.25, 5.18, 43.37], [-1.62, 0.19, 42.92], [-3.25, 5.17, 41.19], [-1.62, 0.18, 40.73], [-1.62, 4.17, 39.17], [-3.25, 5.14, 37.61], [-1.62, 0.16, 37.14], [-3.25, 5.17, 35.42], [-1.62, 0.18, 34.96], [-1.62, 4.17, 33.4], [-3.25, 5.14, 31.84], [-1.62, 0.16, 31.37], [-3.25, 5.13, 29.67], [-1.62, 0.13, 29.18], [-1.61, 4.12, 27.7], [-3.25, 4.87, 26.16], [-1.63, 5.75, 25.42], [-1.62, 2.42, 46.97], [-13.01, 3.45, 46.54], [-13.01, 1.31, 44.94], [-1.62, 2.16, 43.37], [-13.01, 3.21, 42.92], [-1.62, 2.15, 41.19], [-13.01, 3.2, 40.73], [-13.01, 1.15, 39.17], [-1.62, 2.13, 37.61], [-13.01, 3.17, 37.14], [-1.62, 2.15, 35.42], [-13.01, 3.2, 34.96], [-13.01, 1.15, 33.4], [-1.62, 2.13, 31.84], [-13.01, 3.17, 31.37], [-1.62, 2.11, 29.61], [-13.01, 3.18, 29.21], [-13.01, 0.81, 27.51], [-1.63, 1.77, 25.93], [-13.01, 2.85, 25.74], [-4.88, 2.42, 46.97], [-3.25, 3.45, 46.54], [-3.25, 1.31, 44.94], [-4.88, 2.16, 43.37], [-3.25, 3.21, 42.92], [-4.87, 2.15, 41.19], [-3.25, 3.2, 40.73], [-3.25, 1.15, 39.17], [-4.88, 2.13, 37.61], [-3.25, 3.17, 37.14], [-4.87, 2.15, 35.42], [-3.25, 3.2, 34.96], [-3.25, 1.15, 33.4], [-4.88, 2.13, 31.84], [-3.25, 3.17, 31.37], [-4.87, 2.12, 29.6], [-3.24, 3.18, 29.21], [-3.23, 0.84, 27.55], [-4.88, 1.88, 26.06], [-3.25, 2.92, 25.78]], "largest_force_eV_per_A": 0.047}, "run_times": ["structure search with the learned potential PET-MAD and D3 (244 atoms): 399 s on 16 vCPUs (Intel Xeon).", "r²SCAN+rVV10 potentials and edges of a bulk crystal in our DFT code, 2 runs (5 to 14 atoms): 4 to 9 s each on 16 vCPUs (AMD EPYC).", "HSE06 band edges of a bulk crystal in our DFT code, 2 runs (5 to 14 atoms): 6 to 13 s each on 16 vCPUs (AMD EPYC).", "r²SCAN+rVV10 relaxation of a slab in our DFT code, 3 runs (84 to 244 atoms): 124 to 1,131 s each on 16 vCPUs (Intel Xeon).", "r²SCAN+rVV10 single point of a slab in our DFT code, 3 runs (84 to 244 atoms): 48 to 480 s each on 16 vCPUs (Intel Xeon)."]}